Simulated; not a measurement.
{"formula": "LiTeI4", "space_group": "Cccm", "property": "Bader charges", "method": {"name": "r²SCAN+rVV10, with Bader's analysis of the density", "program": "our DFT code", "known_error": "In our tests on over 100 crystals, our DFT code's and VASP's mean charges of an element differed by 0.01 e in the median, and by about 0.3 e at most, in perchlorates, where our DFT code's match a calculation with all the electrons."}, "notes": ["Sites are numbered by element in the order of the structure's list, and are given only where an element's atoms differ by 0.05 e or more.", "A Bader charge is not an oxidation state: in a salt it's usually smaller, and in an alloy it also counts how the atoms share the space.", "Our own script averages the atoms' charges, and gives any maximum of the density on a bond between two like atoms of a non-metal or metalloid to those atoms.", "Electrons between the atoms, as in an electride, count as an atom's unless the density has a maximum there.", "The values leave out spin–orbit coupling."], "caution": "The crystal's structure or ground state is in some doubt; see the notes after the results.", "values": {"mean_charges_e": {"Li": 0.91, "Te": 0.6, "I": -0.38}, "charges_of_unlike_sites_e": {"I1": -0.3, "I2": -0.45}, "mean_basin_volumes_Å3": {"Li": 4.2, "Te": 26.1, "I": 46.9}}, "structure": {"cell": {"a": 8.667, "b": 11.728, "c": 8.595}, "sites": [["Li", "4a", 0, 0, 0.25], ["Te", "4e", 0.25, 0.25, 0], ["I", "8h", 0, 0.2529, 0.25], ["I", "8l", 0.2418, 0, 0]], "relaxed_in": "r²SCAN+rVV10", "starting_structure": "a guess, made by putting other elements into another crystal's structure, and relaxing or resizing it with learned potentials"}, "ground_state": {"method": "r²SCAN+rVV10", "program": "our DFT code", "energy_above_hull_meV_per_atom": 34, "magnetic_order": "none"}, "notes_on_the_results": {"notes": ["The remaining notes are on the crystal's structure and ground state.", "In our runs, under 1% of the halogen-rich crystals that began from a measured structure were metals without moments. So the real crystal may distort, split its valences or take moments, and have a gap, though HSE06 seldom opened one in such a metal's own structure."]}, "run_times": {"this_property": ["Our DFT code, r²SCAN+rVV10 single point with Bader charges (12 atoms, 192 k-points): 19 s on 16 vCPUs (Intel Xeon)."]}}